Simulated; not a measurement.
{"series": "Single impacts of Ar on a free sheet of graphene, along the normal, aimed at point 1 of an evenly scattered sequence", "what_changes": "the impact's energy", "about": "These values are gathered from the members' own records, and the series may have further members that aren't given here. A pair of members is compared in the methods that have both. The methods disagree on it if two put it in opposite orders, each by more than any stated margin, and it's otherwise too close to tell if one is within that margin. Signs are counted likewise. A percentage is null where the mean size is within the margin. Agreement between methods doesn't show that they're right.", "quantities": [{"quantity": "the share of its energy that the projectile takes away, in %", "methods_and_checks": ["Each value is from one trajectory of a neutral atom into a slab at rest, by Born–Oppenheimer dynamics in VASP in the functional that is named. In r²SCAN this method passed our check against measured scattering and trapping of noble gases on graphite, which doesn't test damage or sputtering. The periodic cells are small, which can change what leaves and the damage. Such cells were tested against much larger ones with Ar, on a learned potential. Where either cell lost an atom off its top, both lost as many in about 70%. The counts of broken bonds differed by 28% of their mean. Bonds are judged by distance."], "members": [{"member": "15 eV", "note": "In r²SCAN: The Ar is reflected, and keeps 1.33 eV (8.8% of its energy). Nothing else leaves within 152 fs. No bond is left broken or new.", "r²SCAN": 8.8}, {"member": "25 eV", "note": "In r²SCAN: The Ar is reflected, and keeps 1.60 eV (6.4% of its energy). Nothing else leaves within 158 fs. No bond is left broken or new.", "r²SCAN": 6.4}, {"member": "35 eV", "note": "In r²SCAN: The Ar is reflected, and keeps 1.53 eV (4.4% of its energy). Nothing else leaves within 182 fs. No bond is left broken or new.", "r²SCAN": 4.4}, {"member": "50 eV", "note": "In r²SCAN: The Ar is reflected, and keeps 1.55 eV (3.1% of its energy). Nothing else leaves within 420 fs. Once relaxed, atoms of the slab that have moved by over 1 Å: 4 C (the deepest began level with the host's top), of which 2 took a like atom's place. The furthest move is 1.10 Å. Bonds between its remaining atoms that are broken: 3 C–C. New ones: 3 C–C (1.44 to 1.48 Å). Its own record lists a doubt.", "r²SCAN": 3.1}]}, {"quantity": "the projectile's greatest depth beneath the host's highest atom, in Å", "methods_and_checks": ["Each value is from one trajectory of a neutral atom into a slab at rest, by Born–Oppenheimer dynamics in VASP in the functional that is named. In r²SCAN this method passed our check against measured scattering and trapping of noble gases on graphite, which doesn't test damage or sputtering."], "members": [{"member": "15 eV", "r²SCAN": -1.2}, {"member": "25 eV", "r²SCAN": -0.85}, {"member": "35 eV", "r²SCAN": -0.51}, {"member": "50 eV", "note": "Its own record lists a doubt.", "r²SCAN": 0.77}]}, {"quantity": "the greatest kinetic energy of any of the slab's atoms, in eV", "methods_and_checks": ["Each value is from one trajectory of a neutral atom into a slab at rest, by Born–Oppenheimer dynamics in VASP in the functional that is named. In r²SCAN this method passed our check against measured scattering and trapping of noble gases on graphite, which doesn't test damage or sputtering."], "members": [{"member": "15 eV", "r²SCAN": 1.6}, {"member": "25 eV", "r²SCAN": 2.69}, {"member": "35 eV", "r²SCAN": 3.63}, {"member": "50 eV", "note": "Its own record lists a doubt.", "r²SCAN": 4.73}]}, {"quantity": "the potential energy at the step with the greatest force on the projectile, in eV", "methods_and_checks": ["Single points in VASP on structures from one r²SCAN trajectory for each member, counted from the slab at rest and the projectile far away. All the methods share those structures, and what an impact leaves is partly chance, so their agreement doesn't make a jump between members a trend. No such energy has been checked against a measurement."], "members": [{"member": "15 eV", "r²SCAN": 9.28, "r²SCAN+rVV10": 9.13, "PBEsol": 8.54, "RPBE": 9.56}, {"member": "25 eV", "r²SCAN": 13.87, "r²SCAN+rVV10": 13.71, "PBEsol": 12.82, "RPBE": 14.06}, {"member": "35 eV", "r²SCAN": 17.83, "r²SCAN+rVV10": 17.67, "PBEsol": 16.56, "RPBE": 17.96}, {"member": "50 eV", "note": "Its own record lists a doubt.", "r²SCAN": 20.89, "r²SCAN+rVV10": 20.74, "PBEsol": 19.45, "RPBE": 20.98}], "agreement": {"margin": 0.2, "all methods": {"on_each_member's_sign": {"agree": 4, "disagree": 0}, "on_each_pair's_order": {"agree": 6, "disagree": 0}}, "r²SCAN+rVV10 against r²SCAN": {"on_each_member's_sign": {"agree": 4, "disagree": 0}, "on_each_pair's_order": {"agree": 6, "disagree": 0}, "mean_difference": -0.155, "mean_absolute_difference_as_percent_of_the_mean_size": 1.0, "mean_absolute_difference_in_changes_between_members_as_percent_of_their_mean_size": 0.1}, "PBEsol against r²SCAN": {"on_each_member's_sign": {"agree": 4, "disagree": 0}, "on_each_pair's_order": {"agree": 6, "disagree": 0}, "mean_difference": -1.12, "mean_absolute_difference_as_percent_of_the_mean_size": 7.3, "mean_absolute_difference_in_changes_between_members_as_percent_of_their_mean_size": 6.0}, "RPBE against r²SCAN": {"on_each_member's_sign": {"agree": 4, "disagree": 0}, "on_each_pair's_order": {"agree": 6, "disagree": 0}, "mean_difference": 0.173, "mean_absolute_difference_as_percent_of_the_mean_size": 1.1, "mean_absolute_difference_in_changes_between_members_as_percent_of_their_mean_size": 1.6}}}]}